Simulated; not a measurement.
{"formula": "BaBAsS4", "space_group": "Pnma", "property": "lattice thermal conductivity", "of": {"temperature_K": 300}, "method": {"name": "the phonons' Boltzmann equation with three-phonon, four-phonon and isotope scattering, and wave-like tunnelling between branches, on forces from r²SCAN+rVV10", "program": "The DFT code, phono3py 4.13 and FourPhonon 1.3, with our own scripts for the force constants", "known_error": "In our test of r²SCAN near 300 K on 44 crystals that are bonded in three dimensions, it lay typically 13% above single crystals' measured values and 50% above polycrystals', and one in ten was off by a factor of 2."}, "notes": ["The crystal is taken as perfectly ordered, and any mixing of its elements on one kind of site, as in a solid solution, would usually lower the conductivity, and greatly if their masses differ widely.", "The conductivity is a mean over directions, for the perfect lattice as it is at 0 K, whether or not that survives to this temperature.", "The force constants were fitted to the forces in 50 randomly displaced supercells, with Born charges found by perturbation theory with r²SCAN.", "The strongest bonds set the cubic forces' share, which says little of a loosely held atom.", "The carriers' medians are weighted by the heat that each mode carries, and that of the free path needn't be the product of the other two. These medians follow whichever modes still carry the heat, so more scattering can raise them.", "Branches are counted from the lowest at each wavevector.", "The phonons' mesh has 225 wavevectors, and a listed mode's share of the heat is that of all its equivalent wavevectors together. The modes nearest Γ also stand for the longer waves that the mesh misses, so their shares, and those of the lowest frequencies, depend on the mesh.", "Tunnelling between branches is in the conductivity, and is left out of the shares of the heat and of the medians.", "An element's sites are numbered in the order in which the structure lists them.", "Wavevectors q are in the reciprocal axes of the conventional cell.", "The remaining notes are on the crystal's structure and ground state.", "The gap in r²SCAN+rVV10 is typically 20 to 30% too narrow, by our tests."], "caution": "Some of these results are doubtful; see the notes after them.", "values": {"conductivity_W_per_m_K": 1.8, "conductivity_by_axis_W_per_m_K": null, "isotopically_pure_conductivity_W_per_m_K": 1.8, "conductivity_in_100_nm_grains_W_per_m_K": 1.4, "frequency_below_which_heat_is_carried_in_100_nm_grains_cm-1": {"50%": 46, "90%": 118}, "percent_of_heat_by_the_lowest_three_branches_in_100_nm_grains": 45, "lattice_thermal_diffusivity_mm2_per_s": 1.3, "isochoric_heat_capacity_MJ_per_m3_K": 1.42, "heat_carriers": {"median_free_path_nm": 19, "median_speed_km_per_s": 2.0, "median_lifetime_ps": 8.8, "percent_of_heat_capacity_that_carries_half_the_heat": 1.4}, "frequency_below_which_heat_is_carried_cm-1": {"50%": 37, "90%": 100}, "percent_of_heat_by_frequency_cm-1": {"0 to 50": 63, "50 to 100": 27, "100 to 150": 3, "150 to 200": 1, "200 to 250": 0, "250 to 300": 1, "over 300": 5}, "percent_of_heat_by_branch": {"1": 17, "2": 18, "3": 19, "4": 5, "5": 4, "6": 1, "7 to 84": 35}, "modes_that_carry_the_most_heat": [{"branch": 3, "at": "q = (0, 0, 1/5)", "equivalent_wavevectors": 2, "frequency_cm-1": 22, "speed_km_per_s": 3.8, "lifetime_ps": 44, "percent_of_heat": 3.5}, {"branch": 3, "at": "q = (1/5, 1/9, 0)", "equivalent_wavevectors": 4, "frequency_cm-1": 36, "speed_km_per_s": 4.3, "lifetime_ps": 14, "percent_of_heat": 2.9}, {"branch": 2, "at": "q = (0, 1/9, 1/5)", "equivalent_wavevectors": 4, "frequency_cm-1": 23, "speed_km_per_s": 2.9, "lifetime_ps": 30, "percent_of_heat": 2.5}, {"branch": 3, "at": "q = (0, 1/9, 0)", "equivalent_wavevectors": 2, "frequency_cm-1": 35, "speed_km_per_s": 4.8, "lifetime_ps": 17, "percent_of_heat": 2.3}, {"branch": 1, "at": "q = (0, 1/9, 0)", "equivalent_wavevectors": 2, "frequency_cm-1": 7, "speed_km_per_s": 1.4, "lifetime_ps": 170, "percent_of_heat": 1.8}, {"branch": 2, "at": "q = (1/5, 1/9, 1/5)", "equivalent_wavevectors": 8, "frequency_cm-1": 29, "speed_km_per_s": 2.4, "lifetime_ps": 16, "percent_of_heat": 1.8}, {"branch": 3, "at": "q = (1/5, 0, 0)", "equivalent_wavevectors": 2, "frequency_cm-1": 24, "speed_km_per_s": 3.3, "lifetime_ps": 22, "percent_of_heat": 1.6}, {"branch": 4, "at": "q = (1/5, 0, 1/5)", "equivalent_wavevectors": 4, "frequency_cm-1": 31, "speed_km_per_s": 3.3, "lifetime_ps": 14, "percent_of_heat": 1.6}], "heat_capacity_weighted_anharmonic_linewidth_percent_of_frequency": 2.5, "cubic_forces_at_classical_thermal_displacements_percent_of_harmonic": 18, "four_phonon_percent_of_heat_carrying_phonons_scattering": 14, "tunnelling_percent_of_conductivity": 8}, "structure": {"cell": {"a": 9.589, "b": 6.13, "c": 11.722}, "sites": [["Ba", "4c", 0.0233, 0.25, 0.1697], ["B", "4c", 0.3095, 0.25, 0.955], ["As", "4c", 0.1967, 0.25, 0.524], ["S", "4c", 0.3416, 0.25, 0.1034], ["S", "4c", 0.4139, 0.25, 0.5872], ["S", "8d", 0.214, 0.5002, 0.3731]], "relaxed_in": "r²SCAN+rVV10", "starting_structure": "a guess, made by putting other elements into another crystal's structure, and relaxing or resizing it with learned potentials"}, "ground_state": {"method": "r²SCAN+rVV10", "program": "dft", "energy_above_hull_meV_per_atom": 0, "magnetic_order": "none"}, "notes_on_the_results": {"notes": ["The values by direction aren't settled, since the mesh of phonons is too coarse for them.", "The conductivity would be 17% higher without four-phonon scattering, and 2% lower in the relaxation-time approximation.", "Our own correction for the longest sound waves, which phono3py's mesh samples poorly, gives 11% of the conductivity.", "The grains' walls are taken to scatter every phonon. The conductivity in grains includes 0.14 W/(m K) of tunnelling, which was calculated again with the walls' scattering added to the modes' widths.", "Tunnelling isn't calculated again for the mean values without four-phonon scattering and with one isotope of each element, but is held at 0.14 W/(m K).", "By the fitted force constants, the lowest optical mode at Γ is 34 cm⁻¹, moving the atoms mostly along b, with 59% of its kinetic energy on Ba, 24% on S (11% on S2) and 15% on As; and the lowest mode of the waves that double the cell, at q = (1/2, 0, 0), is 19 cm⁻¹, moving the atoms mostly along b, with 46% of its kinetic energy on Ba, 35% on S (16% on S3) and 16% on As. Under 40 cm⁻¹ the fit can be off by tens of cm⁻¹, and can hide a weak instability. A mode can be low because its atoms are heavy, so these shares needn't show which atom is held most loosely.", "A separate calculation of its harmonic spectrum, by frozen waves, found no imaginary mode at its own wavevectors."]}, "run_times": {"this_property": ["Drawing of randomly displaced supercells: 2 s on 4 vCPUs (AMD EPYC).", "r²SCAN+rVV10 single point, 54 runs: from 12 s (84 atoms, 4 k-points) to 67 s (140 atoms, 4 k-points) on 16 vCPUs, summing to 23 min.", "r²SCAN DFPT permittivity and Born charges with their ground state (28 atoms, 24 k-points, further k-points of its own for the field's response): 90 s on 16 vCPUs (AMD EPYC).", "phono3py and FourPhonon, phonon Boltzmann transport with three-phonon scattering and randomly sampled four-phonon processes, after a fit of force constants to given forces (28 atoms, 225 three-phonon q-points): 4.5 min on 16 vCPUs (Intel Xeon).", "Together these used 7.6 vCPU-hours."]}}